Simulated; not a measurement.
{"material": "amorphous Si₅₉La₄₁ oxynitride with 23% N", "family": "silicate, aluminate and oxynitride glasses", "design": {"Al": 0, "Mg": 0, "Sr": 0, "La": 41, "Y": 0, "Sc": 0, "Ta": 0, "Ti": 0, "nitrogen": 23}, "nominal_atomic_percent": {"Si": 22.61, "La": 15.71, "O": 47.5, "N": 14.19}, "method": "One small cell of this glass, which a learned potential quenched from the melt. r²SCAN in the DFT code relaxed the atoms without spin, in a cell whose volume the potential had set, and HSE06 was run on the result. A gap lies between a cell's highest filled and lowest empty levels at Γ, so tail and defect states count. The formation energy is from the elements' crystals and O₂ and N₂ molecules, with no correction. The quench is many orders of magnitude faster than any real melt's, and the glass has no hydrogen or pores, so a deposited film may be denser or lighter. This composition may crystallise, unmix or lose nitrogen when it is really melted.", "check_against_measurements": "None of these values has been checked against measurements.", "atoms_in_the_cell": {"La": 13, "N": 11, "O": 39, "Si": 18}, "shows_crystalline_order": false, "formation_energy_ev_per_atom": -2.869, "r2scan_gap_ev": 3.825, "hse06_gap_ev": 4.798, "relaxation": {"converged": true, "steps": 7, "energy_change_ev": -0.146, "largest_force_left_ev_per_angstrom": 0.041}, "structure_from_the_learned_potential": {"cubic_cell_side_angstrom": 10.512, "positions_angstrom": {"La": [[8.302, 5.979, 2.05], [5.03, 4.829, 10.218], [9.271, 0.053, 2.828], [2.69, 6.854, 7.21], [4.129, 4.019, 4.0], [9.623, 2.607, 0.298], [3.596, 0.506, 6.364], [3.529, 9.189, 10.337], [7.398, 9.086, 10.012], [2.061, 7.615, 3.581], [9.2, 7.745, 5.683], [0.273, 4.437, 5.278], [7.002, 2.233, 7.531]], "N": [[0.954, 6.174, 8.844], [6.755, 6.023, 5.929], [5.752, 2.049, 1.945], [10.384, 9.541, 6.888], [7.064, 8.069, 7.813], [1.215, 7.727, 0.754], [5.529, 8.608, 5.501], [6.606, 4.071, 3.861], [8.971, 5.65, 4.279], [1.913, 2.227, 10.48], [6.183, 7.383, 3.422]], "O": [[7.504, 3.97, 1.254], [9.102, 8.537, 1.4], [0.826, 6.586, 5.665], [6.583, 5.366, 8.657], [2.627, 0.136, 8.746], [5.572, 10.093, 3.077], [10.399, 4.372, 1.717], [1.76, 5.3, 3.346], [8.903, 6.188, 7.638], [2.348, 8.994, 5.663], [3.364, 0.676, 1.855], [7.85, 9.4, 4.31], [5.902, 0.124, 7.157], [5.53, 10.478, 0.051], [0.646, 0.959, 1.91], [9.26, 6.771, 10.198], [8.357, 0.362, 8.342], [6.151, 7.232, 0.729], [4.716, 5.486, 2.053], [3.34, 6.925, 9.756], [6.095, 2.473, 9.718], [9.973, 9.245, 9.577], [4.372, 8.66, 7.921], [4.238, 1.567, 4.193], [1.404, 0.888, 5.439], [2.21, 5.123, 0.674], [8.435, 2.195, 2.918], [3.708, 4.772, 8.242], [3.869, 8.018, 2.057], [2.333, 2.471, 7.779], [0.202, 1.181, 8.725], [7.852, 0.872, 0.563], [0.225, 9.19, 4.245], [2.592, 4.246, 5.935], [4.072, 6.347, 4.971], [8.306, 3.682, 6.063], [2.248, 3.067, 2.409], [4.696, 2.784, 6.707], [9.487, 4.215, 9.259]], "Si": [[3.379, 3.599, 7.214], [1.464, 4.481, 1.972], [2.046, 1.663, 1.509], [5.579, 6.927, 5.029], [0.923, 9.881, 5.606], [7.093, 3.056, 2.587], [6.318, 9.027, 4.039], [9.88, 10.328, 8.267], [5.782, 8.994, 7.165], [7.2, 6.378, 7.6], [9.845, 5.748, 8.958], [4.72, 0.957, 2.798], [10.187, 8.095, 0.244], [7.671, 4.77, 4.999], [1.808, 1.514, 9.01], [1.855, 6.46, 10.266], [5.174, 7.052, 2.044], [6.284, 1.383, 0.401]]}}, "structure_relaxed_by_dft": {"cubic_cell_side_angstrom": 10.512, "positions_angstrom": {"La": [[8.258, 5.973, 2.066], [4.991, 4.773, 10.196], [9.295, 0.077, 2.837], [2.655, 6.831, 7.204], [4.124, 4.019, 4.026], [9.642, 2.612, 0.282], [3.599, 0.487, 6.363], [3.579, 9.18, 10.338], [7.401, 9.122, 10.02], [2.052, 7.639, 3.595], [9.171, 7.776, 5.706], [0.223, 4.432, 5.176], [6.997, 2.225, 7.492]], "N": [[0.904, 6.166, 8.845], [6.729, 6.02, 5.942], [5.756, 2.066, 1.949], [10.385, 9.563, 6.902], [7.065, 8.081, 7.799], [1.172, 7.695, 0.763], [5.55, 8.602, 5.475], [6.568, 4.089, 3.875], [8.919, 5.666, 4.277], [2.047, 2.198, 10.455], [6.177, 7.357, 3.393]], "O": [[7.586, 3.898, 1.321], [9.081, 8.566, 1.404], [0.811, 6.569, 5.649], [6.544, 5.384, 8.671], [2.601, 0.046, 8.724], [5.598, 10.085, 3.037], [10.444, 4.291, 1.777], [1.802, 5.314, 3.321], [8.871, 6.176, 7.633], [2.344, 8.984, 5.678], [3.374, 0.645, 1.901], [7.87, 9.364, 4.252], [5.928, 0.122, 7.137], [5.541, 0.021, 0.011], [0.669, 1.03, 1.895], [9.217, 6.809, 10.186], [8.384, 0.416, 8.363], [6.049, 7.349, 0.683], [4.739, 5.483, 2.005], [3.288, 6.944, 9.719], [6.157, 2.508, 9.727], [9.963, 9.294, 9.606], [4.374, 8.67, 7.888], [4.291, 1.557, 4.215], [1.404, 0.883, 5.435], [2.208, 5.122, 0.648], [8.373, 2.135, 3.1], [3.667, 4.74, 8.257], [3.836, 8.021, 2.083], [2.405, 2.381, 7.756], [0.244, 1.196, 8.756], [7.866, 0.881, 0.624], [0.219, 9.19, 4.265], [2.574, 4.221, 5.944], [4.078, 6.341, 4.969], [8.299, 3.684, 6.051], [2.331, 3.075, 2.391], [4.72, 2.826, 6.678], [9.422, 4.24, 9.294]], "Si": [[3.377, 3.58, 7.207], [1.512, 4.476, 1.963], [2.103, 1.667, 1.498], [5.582, 6.929, 5.01], [0.924, 9.883, 5.622], [7.098, 3.031, 2.653], [6.331, 9.007, 4.0], [9.903, 10.361, 8.28], [5.788, 8.999, 7.144], [7.174, 6.387, 7.609], [9.793, 5.764, 8.964], [4.746, 0.954, 2.809], [10.16, 8.116, 0.247], [7.633, 4.772, 5.017], [1.865, 1.456, 9.006], [1.819, 6.458, 10.254], [5.139, 7.058, 2.019], [6.314, 1.413, 0.41]]}}, "run_times": ["a learned potential's quench at 7 K/ps in LAMMPS, 4 melts to a run, 4 runs (399 to 402 atoms): 4,103 to 4,413 s each on 4 vCPUs (AMD EPYC).", "a learned potential's quench of 6 small cells in LAMMPS (81 atoms): 210 s on 4 vCPUs (AMD EPYC).", "r²SCAN relaxation, 6 runs (78 to 81 atoms): 58 to 83 s each on 16 vCPUs (Intel Xeon).", "r²SCAN single point, 6 runs (78 to 81 atoms): 7 to 13 s each on 16 vCPUs (Intel Xeon).", "HSE06 single point, 6 runs (78 to 81 atoms): 17 to 31 s each on 16 vCPUs (Intel Xeon)."]}